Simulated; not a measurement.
{"material": "amorphous Si₅₉Al₃₆Ti₅ oxide", "family": "silicate, aluminate and oxynitride glasses", "design": {"Al": 36, "Mg": 0, "Sr": 0, "La": 0, "Y": 0, "Sc": 0, "Ta": 0, "Ti": 5, "nitrogen": 0}, "nominal_atomic_percent": {"Si": 20.92, "Al": 12.77, "Ti": 1.77, "O": 64.54}, "method": "One small cell of this glass, which a learned potential quenched from the melt. r²SCAN in the DFT code relaxed the atoms without spin, in a cell whose volume the potential had set, and HSE06 was run on the result. A gap lies between a cell's highest filled and lowest empty levels at Γ, so tail and defect states count. The formation energy is from the elements' crystals and O₂ and N₂ molecules, with no correction. The quench is many orders of magnitude faster than any real melt's, and the glass has no hydrogen or pores, so a deposited film may be denser or lighter. This composition may crystallise or unmix when it is really melted.", "check_against_measurements": "None of these values has been checked against measurements.", "atoms_in_the_cell": {"Al": 10, "O": 51, "Si": 17, "Ti": 1}, "shows_crystalline_order": false, "formation_energy_ev_per_atom": -2.986, "r2scan_gap_ev": 2.926, "hse06_gap_ev": 4.321, "relaxation": {"converged": true, "steps": 5, "energy_change_ev": -0.088, "largest_force_left_ev_per_angstrom": 0.055}, "structure_from_the_learned_potential": {"cubic_cell_side_angstrom": 10.39, "positions_angstrom": {"Al": [[8.773, 8.553, 6.648], [0.898, 1.19, 10.346], [7.082, 4.494, 8.858], [7.937, 10.27, 2.155], [0.064, 1.429, 7.597], [5.462, 1.819, 3.289], [0.246, 6.285, 1.051], [4.598, 5.045, 6.862], [2.675, 2.41, 1.631], [6.274, 10.031, 4.78]], "O": [[6.587, 9.839, 8.602], [7.885, 9.578, 0.42], [3.296, 9.505, 9.066], [2.685, 1.104, 0.212], [10.035, 8.942, 5.505], [3.898, 1.83, 2.631], [9.972, 3.19, 3.421], [4.13, 6.485, 6.01], [4.506, 3.41, 6.23], [0.088, 0.635, 3.862], [5.726, 3.62, 9.601], [0.919, 1.883, 1.619], [3.796, 4.942, 8.429], [4.625, 5.759, 0.431], [8.0, 7.066, 6.284], [8.689, 9.178, 3.252], [0.011, 10.147, 10.209], [5.884, 7.998, 0.311], [1.974, 4.073, 2.694], [6.651, 5.937, 2.04], [3.282, 3.78, 0.549], [0.782, 4.813, 5.031], [8.829, 0.892, 7.901], [0.877, 8.72, 3.034], [0.444, 2.447, 9.171], [7.118, 5.95, 9.791], [10.257, 5.69, 2.63], [9.843, 7.649, 0.383], [6.684, 5.449, 4.624], [4.452, 5.289, 3.15], [8.737, 4.529, 5.979], [2.063, 6.78, 1.673], [6.486, 0.292, 3.092], [3.081, 8.912, 6.443], [8.653, 3.831, 9.015], [3.044, 9.157, 1.435], [9.065, 8.637, 8.399], [6.251, 3.359, 3.054], [3.875, 0.945, 7.193], [6.467, 5.069, 7.208], [5.159, 0.007, 0.337], [5.284, 8.681, 4.986], [0.391, 4.923, 10.356], [3.135, 7.851, 3.895], [8.809, 1.337, 1.913], [0.37, 4.711, 7.719], [1.388, 0.301, 7.69], [5.385, 1.225, 5.03], [6.367, 1.747, 7.316], [0.113, 2.558, 6.311], [7.459, 9.921, 6.169]], "Si": [[10.23, 4.053, 9.13], [6.342, 9.443, 10.136], [9.408, 8.931, 9.932], [6.174, 6.428, 0.569], [2.316, 8.217, 2.563], [7.522, 5.585, 5.997], [10.298, 4.141, 6.253], [4.956, 1.909, 6.482], [3.553, 10.093, 0.182], [3.912, 7.946, 5.377], [0.521, 4.499, 3.456], [10.119, 9.415, 3.979], [4.357, 4.406, 9.807], [6.077, 4.939, 3.23], [7.339, 0.476, 7.556], [2.874, 10.089, 7.559], [10.094, 1.748, 2.75]], "Ti": [[3.213, 5.266, 1.904]]}}, "structure_relaxed_by_dft": {"cubic_cell_side_angstrom": 10.39, "positions_angstrom": {"Al": [[8.781, 8.549, 6.657], [0.89, 1.197, 10.338], [7.074, 4.45, 8.846], [7.943, 10.288, 2.163], [0.068, 1.432, 7.583], [5.458, 1.836, 3.304], [0.206, 6.271, 1.066], [4.584, 5.038, 6.867], [2.691, 2.412, 1.627], [6.287, 10.03, 4.785]], "O": [[6.576, 9.852, 8.607], [7.869, 9.586, 0.433], [3.281, 9.482, 9.062], [2.691, 1.107, 0.192], [10.042, 8.958, 5.517], [3.902, 1.826, 2.631], [10.0, 3.196, 3.416], [4.13, 6.471, 5.989], [4.496, 3.397, 6.242], [0.095, 0.635, 3.854], [5.716, 3.589, 9.591], [0.938, 1.897, 1.611], [3.781, 4.951, 8.436], [4.64, 5.724, 0.443], [7.986, 7.075, 6.303], [8.68, 9.191, 3.263], [0.014, 10.141, 10.237], [5.896, 7.973, 0.293], [1.996, 4.107, 2.68], [6.692, 5.924, 2.023], [3.283, 3.778, 0.542], [0.794, 4.813, 5.036], [8.828, 0.905, 7.922], [0.862, 8.723, 3.031], [0.451, 2.451, 9.154], [7.118, 5.917, 9.774], [10.245, 5.707, 2.661], [9.808, 7.65, 0.414], [6.679, 5.481, 4.626], [4.473, 5.328, 3.118], [8.742, 4.549, 5.983], [2.07, 6.775, 1.696], [6.488, 0.313, 3.091], [3.069, 8.901, 6.435], [8.655, 3.815, 8.973], [3.014, 9.167, 1.429], [9.062, 8.629, 8.413], [6.251, 3.376, 3.068], [3.876, 0.92, 7.198], [6.455, 5.057, 7.206], [5.144, 10.367, 0.335], [5.299, 8.678, 5.004], [0.367, 4.92, 10.364], [3.143, 7.871, 3.893], [8.822, 1.349, 1.907], [0.378, 4.719, 7.711], [1.376, 0.283, 7.689], [5.377, 1.218, 5.034], [6.367, 1.75, 7.315], [0.092, 2.559, 6.298], [7.474, 9.929, 6.18]], "Si": [[10.231, 4.06, 9.11], [6.338, 9.428, 10.135], [9.398, 8.933, 9.947], [6.193, 6.401, 0.553], [2.305, 8.228, 2.569], [7.516, 5.595, 6.012], [10.3, 4.145, 6.25], [4.95, 1.897, 6.49], [3.535, 10.081, 0.166], [3.92, 7.946, 5.377], [0.538, 4.514, 3.463], [10.111, 9.422, 3.987], [4.355, 4.389, 9.796], [6.11, 4.96, 3.224], [7.346, 0.485, 7.561], [2.864, 10.071, 7.552], [10.11, 1.751, 2.747]], "Ti": [[3.238, 5.282, 1.888]]}}, "run_times": ["a learned potential's quench at 7 K/ps in LAMMPS, 4 melts to a run, 4 runs (398 to 403 atoms): 3,906 to 4,817 s each on 4 vCPUs (AMD EPYC).", "a learned potential's quench of 6 small cells in LAMMPS (79 atoms): 207 s on 4 vCPUs (AMD EPYC).", "r²SCAN relaxation, 6 runs (79 atoms): 20 to 67 s each on 16 vCPUs (AMD EPYC, Intel Xeon).", "r²SCAN single point, 6 runs (79 atoms): 6 to 21 s each on 16 vCPUs (AMD EPYC, Intel Xeon).", "HSE06 single point, 6 runs (79 atoms): 14 to 31 s each on 16 vCPUs (AMD EPYC, Intel Xeon)."]}